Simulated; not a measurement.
{"formula": "CsSrAsSe4", "space_group": "P2_1/m", "property": "effective masses", "method": {"name": "r²SCAN+rVV10 without spin–orbit coupling or phonons, as the bare bands' conductivity masses, averaged over each edge's carriers at 300 K", "program": "The DFT code and BoltzTraP2 26.3.1", "known_error": "In our tests against HSE06 with spin–orbit coupling, r²SCAN's mean masses were 8% off for the electrons of 12 semiconductors and 13% off for the holes of nine, which were mostly too light."}, "notes": ["A carrier's mass is the harmonic mean over directions.", "The distance to the next band is the least at one k-point, among the states within 0.1 eV of the edge.", "Coordinates of k are in the reciprocal axes of the conventional cell.", "The remaining notes are on the crystal's structure and ground state.", "The gap in r²SCAN+rVV10 is typically 20 to 30% too narrow, by our tests."], "structure": {"cell": {"a": 6.972, "b": 7.163, "c": 9.689, "beta": 108.89}, "sites": [["Cs", "2e", 0.2712, 0.25, 0.069], ["Sr", "2e", 0.2368, 0.25, 0.5494], ["As", "2e", 0.8057, 0.25, 0.6841], ["Se", "2e", 0.6124, 0.25, 0.4386], ["Se", "2e", 0.6101, 0.25, 0.8363], ["Se", "4f", 0.0183, 0.5079, 0.724]], "relaxed_in": "r²SCAN+rVV10", "starting_structure": "a guess, made by putting other elements into another crystal's structure, and relaxing or resizing it with learned potentials"}, "values": {"electron_mass_mₑ": 0.69, "electron_masses_by_direction_mₑ": {"along b": 0.41, "at 2° from the normal to the ab plane": 0.88, "at 2° from a": 1.2}, "electron_density_of_states_mass_mₑ": 0.71, "effective_density_of_conduction_states_at_300_K_per_cm3": 1.5e+19, "conduction_bottom_at": "zone-boundary point k = (0.5, 0, 0)", "distance_to_the_next_conduction_band_eV": 0.33, "hole_mass_mₑ": 0.99, "hole_masses_by_direction_mₑ": {"along b": 0.35, "at 3° from [10−1]": 9.4, "at 17° from [101]": 17}, "hole_density_of_states_mass_mₑ": 3.2, "effective_density_of_valence_states_at_300_K_per_cm3": 1.4e+20, "valence_top_at": "zone-boundary point k = (0.5, 0, 0)", "distance_to_the_next_valence_band_eV": 0.0}, "ground_state": {"method": "r²SCAN+rVV10", "program": "dft", "energy_above_hull_meV_per_atom": 0, "magnetic_order": "none"}, "run_times": {"this_property": ["r²SCAN+rVV10 single point with band energies, 6 runs (14 atoms, 24 k-points): from 16 s (bands at 39 k-points) to 67 s (bands at 257 k-points) on 16 vCPUs (Intel Xeon), summing to 4.2 min.", "r²SCAN+rVV10 single point with band energies (14 atoms, 24 k-points, bands at 1 k-point): 14 s on 4 vCPUs (Intel Xeon).", "BoltzTraP2, band interpolation and Boltzmann transport (14 atoms, 7 bands, 701 irreducible k-points): 23 s on 4 vCPUs (Intel Xeon).", "Together these used 69 vCPU-minutes."]}}